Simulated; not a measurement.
{"reaction": "SiCl(CH3)3 + cyclo[CH2SiH2CH2SiH2] → Si(CH3)3(CH2SiH2CH2SiH2Cl)", "site": "cyclo[CH2SiH2CH2SiH2] stands for a carbosilane ring of two Si. The surface is a low-k SiOCH.", "what": "Exchange, which opens the ring. It breaks Si–Cl and Si–C, and makes Si–C and Si–Cl.", "about": "In area-selective deposition, unwanted growth often starts at a few sites or flaws of the surface that should stay bare. This is one first reaction at such a site, of a precursor, a fragment of one, an inhibitor, a co-reactant or a by-product. The second reactant is a small molecule that stands for one site of a surface, and its other groups only cap the bonds that would go on into the solid. It's free in the gas, so it lacks the solid's stiffness, crowding and neighbouring sites, and a cap that bends round and binds can set a value or a trend. Each molecule is taken as a monomer, though some dimerise, as many of Al's do. The entropies and rates are those of two free molecules, so they don't give a chance of sticking to a surface. The reaction was listed by rule, so the same pair may react faster in another way, and its molecules may never have been made. A complex may be held by a cap, and needn't be the lowest. Formulas show which atoms were joined at the start, and no multiple bonds.", "method": {"program": "PySCF 2.15.1, in Gaussian basis sets with density fitting. Elements beyond Kr have scalar-relativistic core potentials, and lighter ones no relativity.", "search": "The learned potential OrbMol-v2 searched each molecule's shapes, conformers and spins. It sought the path from random guesses with the bonds half made, and by drawing the free molecules together, and followed each saddle down on both sides. Isomers of one complex are taken to interconvert freely.", "structures": "The lowest few forms of each molecule and the lowest path's saddles were relaxed in ωB97X-D3(BJ), in def2-TZVP with def2-SVP on C and H. So were that path's intermediates, and the reactants' complex and the deepest one where the potential binds them by over 34 kJ/mol, in one whole spin. That functional also gave the harmonic vibrations (by finite differences), the dipoles, the Mayer bond orders and the Hirshfeld charges, whose free atoms are spherical, spin-restricted Hartree–Fock ones.", "energies": "Single points on those structures in def2-TZVPD, with no counterpoise correction. ωB97M-V is the main method, and each molecule has the spin that is lowest in it. Open shells are unrestricted, and so is a singlet saddle, pair's complex or molecule with a partly filled d shell, where ωB97X-D3(BJ) finds that lower. Those states were tested for stability only in that functional, from which the others start. The d⁰ molecules of Cr, Ru and Os were tested too, unless a doubt says otherwise, but are taken as open shells only where all four functionals prefer that by 8 kJ/mol or more, since exact exchange favours it. Other singlet molecules are restricted and untested. r²SCAN has no exact exchange, and usually puts barriers too low. Spin–orbit coupling is left out, but for the levels of free O, OH and halogen atoms, which are from separate first-order PBE0 runs in our DFT code.", "thermal_terms": "Ideal gases at 1 bar, of rigid rotors with unscaled harmonic vibrations, each in one conformer. The entropy of modes under about 100 cm⁻¹ is damped by Grimme's formula. All the methods share these terms.", "rates": "Transition-state theory from the free reactants over each saddle, with Eckart's tunnelling. That is in series with their meeting, as hard spheres 5 Å across, and with the products' parting, by detailed balance with such a meeting (or for a single product, with its falling apart at kT/h). They're forward rates, in the limit of high pressure, with any complex in a steady state. An error of 10 kJ/mol changes one eightfold at 300 °C. The shared entropies' error can be tenfold too, and isn't in the spread."}, "known_errors": ["Against measurements on small molecules, ωB97M-V missed three of our five marks. Its reaction enthalpies are off by 7 kJ/mol on average (8%) in 27 cases with no transition metal, which passed, and by 20 (24%) in 14 with one, which missed. Its 16 rates of abstraction are off threefold on average, which passed. Its 12 other rates are off twentyfold, and their changes between like cases by 106%, which missed. The worst are its only two of transition metals: Ti(NMe2)4 with NH3 is ten million times too slow, for no known reason, and Fe(CO)4 with H2, which changes spin, 20,000 times too fast. Its 20 activation energies are off by 7 kJ/mol (42%), which missed. In that order CCSD(T), which lacks that Ti case, is off by 6%, 16%, elevenfold, eightfold and 21%. Four more cases have no calculated rate. Nearly all the rates are of silanes and germanes, and none is of Mo, W, Ru, Rh or Ir, nor of an exchange between centres, a silylation, an addition to an oxo or a transfer of O.", "In 47 random cases with a rate, most of them small, a separate search from other random starts gave one over ten times higher in 1 (2%), by 300,000 times, and over ten times lower in 2.", "DFT refines only the potential's lowest saddle for a stage, unless that fails. ", "No site's model was checked against a measurement on a surface. So a small difference between two sites may be chance."], "molecules": {"SiCl(CH3)3": {"spin": "singlet", "reacting_bonds": ["Si–Cl 2.08 Å, order 1.09"], "charges_e": ["Si +0.39"], "dipole_D": 2.32, "symmetry_number": 3}, "cyclo[CH2SiH2CH2SiH2]": {"spin": "singlet", "reacting_bonds": ["Si–C 1.89 Å, order 1.03"], "charges_e": ["Si +0.34"], "dipole_D": 0.4, "symmetry_number": 2}, "Si(CH3)3(CH2SiH2CH2SiH2Cl)": {"spin": "singlet", "reacting_bonds": ["Si–C 1.88 Å, order 1.02", "Si–Cl 2.07 Å, order 1.09"], "charges_e": ["Si +0.38", "Si +0.35"], "dipole_D": 0.96, "symmetry_number": 1}}, "the_parted_bond_in_the_product": "Si–Cl 4.14 Å, order 0.00", "reaction_enthalpy_at_298_K_kJ_mol": {"ωB97M-V": -77.6, "PW6B95-D3(BJ)": -72.0, "PBE0-D3(BJ)": -78.0, "r²SCAN-D4": -74.6, "range": "6.0 kJ/mol, 8% of their mean size", "signs": "agree"}, "of_which_zero_point_kJ_mol": 7.8, "reaction_entropy_at_298_K_J_mol_K": -155.4, "ωB97M-V_reaction_free_energy_at_1_bar_kJ_mol": {"100 °C": -18.6, "200 °C": -1.6, "300 °C": 15.4, "400 °C": 32.4}, "paths": [{"whole_spin": "singlet", "tries": 152, "path": "The lowest found. A lower one may exist.", "stages": [{"imaginary_mode_cm-1": "159i", "enthalpy_over_the_free_reactants_at_298_K_kJ_mol": {"ωB97M-V": 191.7, "PW6B95-D3(BJ)": 182.5, "PBE0-D3(BJ)": 188.4, "r²SCAN-D4": 196.2, "range": "13.7 kJ/mol, 7% of their mean size", "signs": "agree"}, "of_which_zero_point_kJ_mol": 9.8, "entropy_at_298_K_J_mol_K": -185.9, "parting": ["Si–Cl 2.55 Å, order 0.52", "Si–C 1.95 Å, order 0.82"], "forming": ["Si–C 2.21 Å, order 0.51", "Si–Cl 2.85 Å, order 0.19"], "other_bonds_between_the_two": ["Si–H 2.02 Å, order 0.13"], "charge_on_the_first_reactants_atoms_e": -0.13, "structure_Å": "C 0.00 0.00 0.00; H 0.87 -0.63 0.26; H 0.12 0.96 0.53; H 0.04 0.20 -1.08; Si -1.57 -0.93 0.50; C -1.30 -2.57 -0.36; H -0.47 -3.04 0.19; H -2.17 -3.24 -0.33; H -0.96 -2.44 -1.40; C -1.49 -1.00 2.37; H -0.44 -0.95 2.70; H -1.95 -1.93 2.73; H -2.03 -0.17 2.84; Cl -4.04 -1.51 0.74; C -5.20 0.40 -1.52; H -5.60 0.94 -2.39; H -5.89 -0.38 -1.17; Si -4.55 1.49 -0.15; H -4.47 2.92 -0.55; H -5.14 1.39 1.20; C -2.71 0.83 -0.19; H -2.68 0.71 0.90; H -1.99 1.60 -0.50; Si -3.43 -0.17 -1.70; H -2.81 0.66 -2.79; H -3.08 -1.56 -1.99"}]}], "rates": {"°C": [100, 200, 300, 400], "log10_rate_constant_cm3_per_molecule_and_s": {"ωB97M-V": [-43.0, -37.2, -33.4, -30.6], "PW6B95-D3(BJ)": [-41.7, -36.2, -32.5, -29.9], "PBE0-D3(BJ)": [-42.5, -36.8, -33.0, -30.4], "r²SCAN-D4": [-43.6, -37.7, -33.8, -31.0], "range": [1.9, 1.5, 1.3, 1.1]}, "ωB97M-V_log10_chance_per_collision": [-33.5, -27.7, -23.9, -21.3], "ωB97M-V_limited_at_300_°C_by": "a saddle", "ωB97M-V_tunnelling_factor_at_the_highest_saddle": [1.0, 1.0, 1.0, 1.0]}, "run_times": ["search over shapes, conformers and spins, with the learned potential OrbMol-v2, 2 runs (12 to 14 atoms): 24 to 29 s each on 4 vCPUs (AMD EPYC).", "ωB97X-D3(BJ) relaxations and vibrations, and single points in four functionals, in PySCF (14 atoms): 279 s on 8 vCPUs (Intel Xeon).", "ωB97X-D3(BJ) relaxations and vibrations, and single points in four functionals, in PySCF (12 atoms): 348 s on 4 vCPUs (AMD EPYC).", "search over shapes, conformers and spins, with the learned potential OrbMol-v2 (26 atoms): 123 s on 16 vCPUs (AMD EPYC).", "ωB97X-D3(BJ) relaxations and vibrations, and single points in four functionals, in PySCF (26 atoms): 1,266 s on 16 vCPUs (AMD EPYC).", "search for a reaction's path, with the learned potential OrbMol-v2, 2 runs (26 atoms): 1,287 to 1,481 s each on 16 vCPUs (AMD EPYC).", "ωB97X-D3(BJ) saddle search and vibrations, and single points in four functionals, in PySCF (26 atoms): 1,965 s on 16 vCPUs (AMD EPYC)."]}